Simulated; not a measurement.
{"film": "amorphous In–Ga–Zn oxide (In:Ga:Zn = 2:1:1)", "defect": "one H in an oxygen vacancy", "series": "Single H atoms in oxygen vacancies in amorphous In–Ga–Zn oxide (In:Ga:Zn = 2:1:1), from site to site", "method": "Plane-wave PAW DFT in our DFT code, at the one k-point (¼, ¼, ¼) and at the film's own fixed lattice. r²SCAN found the structures, with the middle of a smooth cutoff at 330 eV in the searches and then at 540 eV. HSE06, DD-PBE0 and HISS are single points at those structures, at 510 eV. DD-PBE0 has 1/ε∞ = 0.267 of exact exchange, by the film's calculated ε∞, and HISS is a double range-separated hybrid. An even number of electrons was relaxed without spin, and then tested for a lower magnetic state in r²SCAN, but in the hybrids only at saddles with a narrow gap. \"HSE06, relaxed\" is no single point, but has each structure converged again in HSE06. At each charge DFT relaxed starting structures about the site, and for a full shell that stayed there a learned potential proposed more. The lowest form at the site was taken, which needn't be the lowest in the cell. Where hops were searched, it then settled, step by step, into any lower minimum that it reaches with its electrons kept, either over less than 0.2 eV or, if that minimum is no hop away, by a way no higher than its lowest hop. Values are for the settled form unless they say otherwise. Only forms with the H on metal were searched, and a hydroxyl beside trapped electrons may lie lower. Further electrons count as the defect's if a metal within 4.2 Å of the H has a good share of them, so their trap may be a new bond beside it. Some starts at −1 moved metals or an O by 1 to 3 Å to make room for one, and how fast such a form arises is unknown. The learned potential followed up only the first round of those starts, and only where that gave a new or lower form. A hop moves an O or H by over 1.5 Å to another site, or changes what an H is bonded to. It keeps any trapped electrons at every minimum and saddle on its way, and in r²SCAN has a barrier back of at least 0.15 eV. Its barrier is r²SCAN's highest saddle over the start, with no zero-point energy or correction for images. Where it has several, those within 0.1 eV of that one were tested too, and some lower ones, as where its prefactor is large. Its rate adds the waiting time over any of them that lengthens the wait by a quarter or more in some method. An untested one may still be the slowest. A rate is along that one way, and counts no time in any minimum but the start. A hop's end may fall further. A single hop may be undone, so these aren't the activation energies of diffusion. Climbing-image nudged elastic bands (NEBs) ran towards the likeliest neighbouring minima. A saddle was sought at each hump, and any that converged was relaxed down both sides, until saddles, or NEBs with no hump, joined the two ends, or a few rounds had run. The lowest hops found are given, with each sort of end in turn. Rates are from harmonic transition-state theory with quantum modes and no thermal expansion, times Skodje and Truhlar's tunnelling factor for a parabolic barrier. A prefactor is one saddle's rate divided by exp(−barrier/kT), so it includes the zero-point energy, which the barrier leaves out. Every method's rate has r²SCAN's prefactor, in which any other mode within 15 cm⁻¹ of zero counts as 15. The modes are the whole cell's, at the lower cutoff. Structures and charges are r²SCAN's. In, Ga and Zn count as bonded to O within 2.65, 2.35 and 2.5 Å, and to H within 2.45, 2.2 and 2.25. A bond to O is broken or made if it passes that by 0.15 Å on both sides. Coordinates are in Å from the O, the vacant site, the H or the middle of two H.", "film's_making": "The film is modelled by 8 cubic, periodic and stoichiometric cells of 171 atoms, with no surface and no hydrogen of their own. A learned potential cooled each from a melt, at 10 K/ps from 1,900 to 700 K, at no pressure. r²SCAN relaxed the cells to zero pressure, though a cube keeps a shear stress of about 1 GPa, and aged them: it put a vacancy (neutral, and +2) or a proton at each O, or a hydride beside each metal atom, relaxed, undid that and relaxed again, and kept any form that was over 0.04 eV lower with no O–O or metal–metal bond. A wider search can still find lower ones. A sputtered or ALD film isn't made so, and its structure may differ.", "known_errors": "At 34 sites r²SCAN's search was repeated with twice the effort and another seed. Of their 50 lowest barriers, 37 stayed within 0.05 eV. The rest moved by a median of 24%, and three several-fold, mostly as the defect began in another form. At the full cutoff and with opposite finite differences, 12 hops' r²SCAN prefactors moved by 0.08 of a decade (root mean square; 20%), but the harmonic approximation itself wasn't tested. Converged again in cells eight times as large, in r²SCAN at the lower cutoff, 61 barriers moved by 0.10 eV (root mean square; 12% of their mean), and most where the defect rearranges the film widely. Nine more had saddles whose filled level lay over r²SCAN's conduction edge or within 0.3 eV of it, and at least four of those ionised. Even with their electrons kept at the defect, the nine fell by 25% on average (17% in HSE06 at those structures), and two by over 75%. At the same structures, 31 r²SCAN barriers differed in VASP by 0.05 eV (root mean square; 6%). Against the RPA at the same structures, 36 barriers of defects with H were on average 12% lower in r²SCAN, and 7 to 8% in HSE06 and DD-PBE0, while HISS's scattered by 12%. For 24 of bare vacancies, the root mean square difference was 5% in HSE06 and DD-PBE0, 10% in r²SCAN and 14% in HISS.", "lab_check": "We found no measured barrier or rate that is known to be this defect's, so these values are unchecked. Models of films' anneals and transistors' drift that were built on like calculations have missed their tests against measurements.", "cell": {"atoms": "In36 Ga18 Zn18 O99", "side_Å": 12.94, "film's_density_g/cm³": 6.1}, "site": "cell 8, site 147 (InGa2Zn), an O that was chosen at random, apart from its cell's others", "charges": [{"charge": "+1", "start": {"vacant_O_site_in_the_perfect_film": {"its_metals_(and_how_many_O_each_has)": "Ga at 1.86 Å (5 O), Ga at 1.88 Å (5 O), Zn at 2.10 Å (4 O), In at 2.14 Å (6 O)", "Bader_charge_e": -1.32, "electron's_potential_energy_over_the_mean_at_O_eV": -0.79}, "hydrogen_is": "H on metal", "hydrogen": [{"nearest_O_Å": 2.456, "its_metals": "Zn at 1.84 Å (4 O), Ga at 1.86 Å (4 O), In at 1.97 Å (5 O)", "Bader_charge_e": -0.48}]}, "search": "49 relaxations at neighbouring places, 43 NEBs and 55 saddles", "hops": [{"hop": "from H on metal to a hydroxyl", "saddles_on_the_way": 1, "H_moves_Å": [1.86], "film's_change": {"furthest_move": "In by 0.68 Å", "move_over_0.5_Å": "1 In and 1 Zn", "bonds_broken": "1 In–O and 1 Zn–O", "bonds_made": "1 In–O"}, "saddle": {"its_unstable_mode_moves_most": "H", "hydrogen": [{"nearest_O_Å": 1.437, "next_O_Å": 2.42, "between_those_O_Å": 2.76, "nearest_O's_metals": "In at 2.12 Å (5 O), In at 2.21 Å (5 O), In at 2.22 Å (6 O), Zn at 2.43 Å (4 O)", "its_metals": "Zn at 1.88 Å (4 O), In at 2.17 Å (4 O)", "Bader_charge_e": -0.05}], "atoms_within_3.5_Å_of_the_moving_H_xyz": "H 0.00 0.00 0.00; O -0.99 -0.91 -0.50; Zn -0.95 0.35 1.58; In 1.12 1.77 -0.56; O -0.05 1.07 -2.17; O -0.69 -1.66 1.99; O 1.38 -2.28 -0.67; O -2.53 0.94 0.61; In -2.05 0.57 -1.78; Ga 0.74 -2.53 1.02; In -0.13 -1.95 -2.13; Ga 1.86 0.93 2.13; O 0.15 1.16 2.96; In -2.38 -2.13 0.73; O 3.15 0.13 1.06", "imaginary_wavenumber_cm⁻¹": 1412}, "end": {"hydrogen_is": "a hydroxyl", "hydrogen": [{"nearest_O_Å": 0.971, "next_O_Å": 2.38, "between_those_O_Å": 2.73, "nearest_O's_metals": "In at 2.15 Å (5 O), In at 2.20 Å (5 O), In at 2.42 Å (6 O)", "Bader_charge_e": 0.54}], "trapped_electrons": {"of_the_highest_filled_level": "In with 4 O has 16% (and gains 0.56 e), Ga with 4 O has 11% (and gains 0.35 e)", "closest_of_those_metals": "In–Ga at 2.77 Å, against 2.97 in the perfect film"}}, "end_over_the_start_eV": {"r²SCAN": 0.34, "HSE06": 0.31, "DD-PBE0": 0.35, "HISS": 0.54}, "barrier_eV": {"r²SCAN": 1.31, "HSE06": 1.36, "DD-PBE0": 1.39, "HISS": 1.6, "HSE06, relaxed": 1.36}, "barrier's_range_across_methods": {"eV": 0.29, "percent_of_their_mean": 21}, "zero-point_change_eV": -0.09, "rates": {"100 °C": {"prefactor_THz": 2000.0, "log10_of_the_rate_per_second": {"r²SCAN": -2.4, "HSE06": -3.0, "DD-PBE0": -3.5, "HISS": -6.3, "HSE06, relaxed": -3.1}, "range_in_decades": 4.0, "H's_rate_over_D's": 5.8}, "250 °C": {"prefactor_THz": 440.0, "log10_of_the_rate_per_second": {"r²SCAN": 2.0, "HSE06": 1.6, "DD-PBE0": 1.2, "HISS": -0.8, "HSE06, relaxed": 1.5}, "range_in_decades": 2.8, "H's_rate_over_D's": 2.4}, "400 °C": {"prefactor_THz": 270.0, "log10_of_the_rate_per_second": {"r²SCAN": 4.6, "HSE06": 4.3, "DD-PBE0": 4.0, "HISS": 2.4, "HSE06, relaxed": 4.3}, "range_in_decades": 2.2, "H's_rate_over_D's": 1.9}}, "notes": ["At the end, relaxing in HSE06 led to another structure, with a move of 0.5 Å, so that has no value."]}, {"hop": "from H on metal to a hydroxyl", "saddles_on_the_way": 1, "H_moves_Å": [3.65], "film's_change": {"furthest_move": "O by 1.02 Å", "move_over_0.5_Å": "1 O", "bonds_broken": "1 Ga–O and 2 Zn–O", "bonds_made": "2 Zn–O"}, "saddle": {"its_unstable_mode_moves_most": "H", "hydrogen": [{"nearest_O_Å": 1.455, "its_metals": "Ga at 1.66 Å (3 O), Zn at 1.82 Å (4 O)", "Bader_charge_e": -0.08}], "atoms_within_3.5_Å_of_the_moving_H_xyz": "H 0.00 0.00 0.00; O -1.03 0.14 1.01; Ga 1.60 -0.29 -0.35; Zn -1.38 -0.93 -0.73; O 1.77 1.65 -1.04; O 2.17 -0.94 1.31; Ga -0.24 0.24 2.71; O -1.01 -2.80 -0.22; Zn -1.98 1.87 1.44; O -1.03 2.34 -1.83; In 0.91 1.05 -2.89; In 0.40 3.22 -0.48; O -2.83 -0.08 -1.70; O -0.38 3.03 1.36; O 3.01 -0.97 -1.24; O 1.40 1.26 2.91", "imaginary_wavenumber_cm⁻¹": 958}, "end": {"hydrogen_is": "a hydroxyl", "hydrogen": [{"nearest_O_Å": 0.97, "next_O_Å": 2.66, "between_those_O_Å": 3.1, "nearest_O's_metals": "Ga at 1.92 Å (4 O), Zn at 2.18 Å (4 O), Zn at 2.49 Å (4 O)", "Bader_charge_e": 0.59}], "trapped_electrons": {"of_the_highest_filled_level": "Ga with 3 O has 15% (and gains 0.71 e), Zn with 4 O has 14% (and gains 0.36 e)", "closest_of_those_metals": "Ga–Zn at 2.52 Å, against 3.05 in the perfect film"}}, "end_over_the_start_eV": {"r²SCAN": -0.1, "HSE06": -0.18, "DD-PBE0": -0.17, "HISS": -0.06, "HSE06, relaxed": -0.19}, "barrier_eV": {"r²SCAN": 1.46, "HSE06": 1.51, "DD-PBE0": 1.54, "HISS": 1.68, "HSE06, relaxed": 1.5}, "barrier's_range_across_methods": {"eV": 0.22, "percent_of_their_mean": 15}, "zero-point_change_eV": -0.07, "rates": {"100 °C": {"prefactor_THz": 630.0, "log10_of_the_rate_per_second": {"r²SCAN": -4.9, "HSE06": -5.6, "DD-PBE0": -6.0, "HISS": -7.9, "HSE06, relaxed": -5.5}, "range_in_decades": 3.0, "H's_rate_over_D's": 2.3}, "250 °C": {"prefactor_THz": 360.0, "log10_of_the_rate_per_second": {"r²SCAN": 0.5, "HSE06": 0.0, "DD-PBE0": -0.3, "HISS": -1.7, "HSE06, relaxed": 0.1}, "range_in_decades": 2.2, "H's_rate_over_D's": 1.7}, "400 °C": {"prefactor_THz": 290.0, "log10_of_the_rate_per_second": {"r²SCAN": 3.5, "HSE06": 3.2, "DD-PBE0": 3.0, "HISS": 1.9, "HSE06, relaxed": 3.2}, "range_in_decades": 1.7, "H's_rate_over_D's": 1.6}}}, {"hop": "H moves among the metals", "saddles_on_the_way": 1, "H_moves_Å": [3.04], "film's_change": {"furthest_move": "O by 0.95 Å", "move_over_0.5_Å": "3 O, 1 Zn and 1 In", "bonds_broken": "1 In–O and 2 Zn–O", "bonds_made": "3 In–O and 1 Zn–O"}, "saddle": {"its_unstable_mode_moves_most": "H", "hydrogen": [{"nearest_O_Å": 2.381, "its_metals": "In at 1.96 Å (5 O), In at 2.07 Å (5 O)", "Bader_charge_e": -0.4}], "atoms_within_3.5_Å_of_the_moving_H_xyz": "H 0.00 0.00 0.00; In -1.35 -1.03 -0.98; In 2.06 0.07 -0.11; O -0.41 2.03 1.17; O 1.32 -1.14 -1.63; O -2.05 -0.68 1.37; Zn -0.48 -1.48 2.12; O -0.50 -2.62 0.23; O 1.68 1.87 -1.22; In -2.40 1.38 1.37; In 0.98 0.87 -3.01; O 2.54 1.04 1.81; O -0.79 2.36 -2.19; O -2.69 0.35 -1.93; In -0.24 3.38 -0.40", "imaginary_wavenumber_cm⁻¹": 300}, "end": {"hydrogen_is": "H on metal", "hydrogen": [{"nearest_O_Å": 2.378, "its_metals": "In at 1.72 Å (4 O)", "Bader_charge_e": -0.35}]}, "end_over_the_start_eV": {"r²SCAN": 1.39, "HSE06": 1.42, "DD-PBE0": 1.42, "HISS": 1.45, "HSE06, relaxed": 1.41}, "barrier_eV": {"r²SCAN": 1.67, "HSE06": 1.74, "DD-PBE0": 1.76, "HISS": 1.89, "HSE06, relaxed": 1.75}, "barrier's_range_across_methods": {"eV": 0.22, "percent_of_their_mean": 12}, "zero-point_change_eV": -0.08, "rates": {"100 °C": {"prefactor_THz": 410.0, "log10_of_the_rate_per_second": {"r²SCAN": -8.0, "HSE06": -9.0, "DD-PBE0": -9.2, "HISS": -10.9, "HSE06, relaxed": -9.0}, "range_in_decades": 2.9, "H's_rate_over_D's": 1.7}, "250 °C": {"prefactor_THz": 290.0, "log10_of_the_rate_per_second": {"r²SCAN": -1.7, "HSE06": -2.3, "DD-PBE0": -2.5, "HISS": -3.8, "HSE06, relaxed": -2.4}, "range_in_decades": 2.1, "H's_rate_over_D's": 1.5}, "400 °C": {"prefactor_THz": 250.0, "log10_of_the_rate_per_second": {"r²SCAN": 1.9, "HSE06": 1.3, "DD-PBE0": 1.2, "HISS": 0.2, "HSE06, relaxed": 1.3}, "range_in_decades": 1.6, "H's_rate_over_D's": 1.4}}}]}], "note_on_the_runs": "A run of rough relaxations has up to four, with the time of all and the steps of the longest.", "run_times": ["rough r²SCAN relaxations of a search, in our DFT code, 18 runs (171 atoms): 367 to 974 s each on 8 vCPUs (AMD EPYC, Intel Xeon).", "rough r²SCAN bands, with their saddles and descents, in our DFT code, 43 runs (171 atoms): 161 to 3,093 s each on 8 vCPUs (AMD EPYC, Intel Xeon).", "r²SCAN saddle search and single point, in our DFT code, 3 runs (171 atoms): 256 to 374 s each on 8 vCPUs (AMD EPYC, Intel Xeon).", "single points in HSE06, DD-PBE0, HISS, with the search for lower states, in our DFT code, 6 runs (171 atoms): 44 to 64 s each on one H200.", "HSE06 saddle search and single point, in our DFT code, 3 runs (171 atoms): 29 to 39 s each on one H200.", "r²SCAN relaxation and single point, in our DFT code, 3 runs (171 atoms): 246 to 338 s each on 8 vCPUs (AMD EPYC).", "HSE06 relaxation and single point, in our DFT code, 3 runs (171 atoms): 30 to 33 s each on one H200.", "the whole cell's rough r²SCAN force constants, by finite differences, in our DFT code, 4 runs (171 atoms): 189 to 229 s each on one H200."]}